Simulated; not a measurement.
{"formula": "AgRh2F12", "space_group": "P-1", "property": "phonon spectrum", "method": {"name": "harmonic phonons by finite displacements in r²SCAN+rVV10", "program": "The DFT code for the forces and phonopy 4.13 for the interpolation, with our own scripts for the force constants and sums", "known_error": "In our tests on crystals that r²SCAN makes magnetic metals, the highest optical frequency at Γ, without any longitudinal shift, was typically 4% from the measured one and at worst 19% (12 crystals), but it gave a stable ferromagnet (hcp Co) a large imaginary mode in two programs."}, "notes": ["The force constants are from frozen waves at 8 distinct wavevectors, on a superlattice that is at least 9 Å across. The softest waves were calculated again with more k-points.", "The electrons are smeared by 0.15 eV, which weakens any anomaly that comes from the Fermi surface.", "The sums over the modes are given whether or not the crystal survives to each temperature, and leave out anharmonicity, thermal expansion, the electrons' part and the spins' part.", "The k-points can move a metal's low modes far: in our tests a denser mesh raised one by half in one metal, and made a large imaginary one real in another.", "The spectrum is that of this magnetic state, and weak moments that the real metal lacks could hide an instability.", "An instability that the Fermi surface causes between the calculated wavevectors could be missed, as could a weak one to a uniform strain.", "The Debye temperature is that of a Debye spectrum with the same mean frequency, and can lie far from the usual one, which rests on the sound waves.", "The dispersion's lines are in the reciprocal axes of the conventional cell, and run from Γ up to the wave that doubles the primitive cell. A point with * is interpolated, which is least sure for the lowest branches, and can make a real mode imaginary. On a superlattice under 10 Å across, a low mode with * can be off by half or more, as one was in our test of HfVGe.", "Wavevectors q are in the reciprocal axes of the conventional cell.", "The remaining notes are on the crystal's structure and ground state.", "Without a U, r²SCAN+rVV10 can turn an insulating oxide or halide with moments into a metal.", "r²SCAN+rVV10 can give a metal moments that are too large, or that the real one lacks, and can choose the wrong order."], "caution": "Some of these results are doubtful; see the notes after them.", "structure": {"cell": {"a": 4.954, "b": 5.535, "c": 8.475, "alpha": 75.91, "beta": 90.57, "gamma": 61.66}, "sites": [["Ag", "1a", 0, 0, 0], ["Rh", "2i", 0.25, 0.5137, 0.7363], ["F", "2i", 0.1741, 0.2596, 0.2906], ["F", "2i", 0.2126, 0.2773, 0.6296], ["F", "2i", 0.2419, 0.2822, 0.9366], ["F", "2i", 0.2824, 0.7433, 0.5533], ["F", "2i", 0.3083, 0.7359, 0.8617], ["F", "2i", 0.3075, 0.734, 0.2278]], "relaxed_in": "r²SCAN+rVV10", "starting_structure": "a guess, made by putting other elements into another crystal's structure, and relaxing or resizing it with learned potentials"}, "values": {"has_imaginary_modes": false, "highest_frequency_cm-1": 707, "optical_frequencies_at_gamma_cm-1": [52, 59, 70, 71, 86, 95, 109, 111, 130, 151, 151, 178, 189, 199, 217, 225, 233, 235, 247, 257, 257, 261, 262, 274, 283, 303, 312, 327, 353, 362, 444, 496, 509, 530, 570, 574, 653, 655, 657, 666, 680, 707], "frequencies_at_zone_boundary_cm-1": {"q = (0, 0, 1/2)": [22, 28, 35, 50, 59, 70, 73, 79, 99, 100, 106, 135, 139, 155, 183, 187, 199, 217, 229, 232, 237, 250, 250, 256, 261, 263, 280, 283, 303, 307, 325, 356, 363, 447, 497, 507, 529, 570, 574, 654, 655, 658, 664, 684, 705], "q = (0, 1/2, 0)": [31, 51, 52, 56, 70, 74, 76, 83, 84, 96, 111, 123, 133, 149, 176, 201, 218, 220, 231, 232, 236, 237, 255, 255, 263, 270, 282, 294, 295, 313, 315, 359, 364, 469, 487, 500, 532, 559, 579, 652, 662, 664, 669, 691, 703], "q = (1/2, 1/2, 0)": [37, 41, 54, 62, 65, 74, 76, 90, 93, 99, 103, 130, 131, 149, 180, 208, 211, 218, 221, 226, 231, 242, 248, 256, 261, 274, 276, 281, 304, 317, 324, 353, 364, 455, 494, 510, 531, 552, 580, 654, 657, 666, 675, 693, 700], "q = (0, 1/2, 1/2)": [40, 50, 51, 58, 63, 74, 75, 83, 94, 95, 106, 130, 133, 149, 171, 202, 218, 222, 229, 230, 237, 238, 254, 254, 259, 271, 282, 293, 296, 316, 319, 358, 364, 465, 488, 503, 531, 559, 579, 655, 660, 669, 669, 690, 698], "q = (1/2, 1/2, 1/2)": [44, 49, 56, 60, 68, 71, 77, 84, 87, 96, 101, 131, 131, 151, 180, 208, 210, 212, 224, 230, 236, 241, 249, 256, 262, 270, 279, 280, 303, 317, 320, 356, 364, 457, 493, 509, 531, 552, 580, 652, 659, 666, 675, 687, 704], "q = (1/2, 0, 0)": [47, 58, 59, 63, 69, 71, 73, 76, 94, 95, 109, 117, 138, 146, 169, 200, 215, 223, 224, 231, 235, 241, 250, 258, 260, 269, 279, 285, 300, 313, 325, 360, 363, 467, 487, 500, 532, 559, 580, 655, 658, 669, 672, 690, 693], "q = (1/2, 0, 1/2)": [54, 55, 60, 61, 63, 73, 74, 84, 91, 98, 101, 122, 140, 149, 166, 199, 216, 222, 228, 230, 232, 242, 249, 252, 264, 269, 282, 283, 301, 312, 329, 360, 363, 466, 489, 503, 531, 558, 581, 653, 661, 664, 671, 693, 696]}, "dispersion_cm-1": {"(ζ, 0, 0)": {"ζ = 0": [0, 0, 0, 52, 59, 69, 71, 86, 95, 109, 111, 130, 151, 151, 178, 189, 199, 217, 225, 233, 235, 247, 257, 257, 261, 262, 274, 283, 303, 312, 327, 353, 362, 444, 496, 509, 530, 570, 574, 653, 655, 657, 666, 680, 707], "ζ = 1/4*": [36, 42, 45, 55, 56, 74, 77, 84, 89, 100, 108, 122, 135, 162, 170, 198, 208, 218, 226, 231, 236, 244, 252, 256, 262, 266, 273, 289, 296, 320, 326, 357, 361, 458, 480, 520, 524, 565, 578, 654, 658, 662, 670, 683, 703], "ζ = 1/2": [47, 58, 59, 63, 69, 71, 73, 76, 94, 95, 109, 117, 138, 146, 169, 200, 215, 223, 224, 231, 235, 241, 250, 258, 260, 269, 279, 285, 300, 313, 325, 360, 363, 467, 487, 500, 532, 559, 580, 655, 658, 669, 672, 690, 693]}, "(0, ζ, 0)": {"ζ = 0": [0, 0, 0, 52, 59, 69, 71, 86, 95, 109, 111, 130, 151, 151, 178, 189, 199, 217, 225, 233, 235, 247, 257, 257, 261, 262, 274, 283, 303, 312, 327, 353, 362, 444, 496, 509, 530, 570, 574, 653, 655, 657, 666, 680, 707], "ζ = 1/4*": [24, 32, 40, 53, 62, 74, 77, 85, 95, 101, 109, 121, 131, 163, 172, 199, 208, 217, 230, 232, 235, 244, 254, 256, 261, 272, 275, 288, 299, 313, 323, 356, 362, 458, 479, 521, 525, 565, 577, 653, 658, 662, 667, 686, 704], "ζ = 1/2": [31, 51, 52, 56, 70, 74, 76, 83, 84, 96, 111, 123, 133, 149, 176, 201, 218, 220, 231, 232, 236, 237, 255, 255, 263, 270, 282, 294, 295, 313, 315, 359, 364, 469, 487, 500, 532, 559, 579, 652, 662, 664, 669, 691, 703]}, "(0, 0, ζ)": {"ζ = 0": [0, 0, 0, 52, 59, 69, 71, 86, 95, 109, 111, 130, 151, 151, 178, 189, 199, 217, 225, 233, 235, 247, 257, 257, 261, 262, 274, 283, 303, 312, 327, 353, 362, 444, 496, 509, 530, 570, 574, 653, 655, 657, 666, 680, 707], "ζ = 1/4*": [13, 19, 30, 44, 63, 68, 74, 82, 97, 104, 109, 133, 145, 153, 181, 188, 199, 217, 227, 232, 237, 248, 253, 257, 260, 263, 277, 283, 303, 309, 326, 355, 362, 446, 497, 508, 529, 570, 574, 653, 655, 657, 665, 682, 706], "ζ = 1/2": [22, 28, 35, 50, 59, 70, 73, 79, 99, 100, 106, 135, 139, 155, 183, 187, 199, 217, 229, 232, 237, 250, 250, 256, 261, 263, 280, 283, 303, 307, 325, 356, 363, 447, 497, 507, 529, 570, 574, 654, 655, 658, 664, 684, 705]}}, "density_of_states": {"bin_width_cm-1": 40, "percent_of_modes": [2, 13, 10, 5, 4, 13, 13, 7, 4, 2, 0, 3, 4, 3, 4, 0, 9, 4]}, "mean_frequency_cm-1": 297, "mean_frequency_by_element_cm-1": {"Ag": 133, "Rh": 280, "F": 313}, "debye_temperature_of_the_mean_frequency_K": 569, "widest_gap_cm-1": 80, "branch_groups": [{"branches": 31, "range_cm-1": [0, 329], "kinetic_energy_percent": {"F": 78, "Rh": 13}}, {"branches": 2, "range_cm-1": [353, 364], "kinetic_energy_percent": {"F": 81, "Ag": 12}}, {"branches": 4, "range_cm-1": [444, 533], "kinetic_energy_percent": {"F": 94}}, {"branches": 2, "range_cm-1": [552, 581], "kinetic_energy_percent": {"F": 93}}, {"branches": 6, "range_cm-1": [651, 707], "kinetic_energy_percent": {"F": 78, "Rh": 22}}], "zero_point_energy_meV_per_atom": 55.2, "vibrational_free_energy_meV_per_atom": {"50 K": 55, "100 K": 51, "200 K": 37, "298 K": 14, "600 K": -94, "1000 K": -293}, "vibrational_entropy_J_per_K_mol_atoms": {"50 K": 3.4, "100 K": 8.8, "200 K": 18.5, "298 K": 26.0, "600 K": 41.5, "1000 K": 53.8}, "isochoric_heat_capacity_J_per_K_mol_atoms": {"50 K": 5.3, "100 K": 10.6, "200 K": 17.1, "298 K": 20.3, "600 K": 23.5, "1000 K": 24.4}, "isochoric_specific_heat_at_298_K_J_per_g_K": 0.563, "mean_on_site_force_constant_N_per_m": {"Ag": 165, "Rh": 840, "F": 153}, "rms_displacement_along_one_axis_at_298_K_Å": {"Ag": 0.138, "Rh": 0.139, "F": 0.175}, "rms_displacement_along_one_axis_at_0_K_Å": {"Ag": 0.043, "Rh": 0.041, "F": 0.071}, "rms_displacement_by_axis_at_298_K_Å": {"Ag": {"a": 0.134, "b": 0.131, "c": 0.125}, "Rh": {"a": 0.133, "b": 0.133, "c": 0.128}, "F": {"a": 0.168, "b": 0.172, "c": 0.166}}}, "ground_state": {"method": "r²SCAN+rVV10", "program": "dft", "energy_above_hull_meV_per_atom": 0, "magnetic_order": "ferromagnetic", "kind_of_order_is_decided_in_this_method": false}, "notes_on_the_results": {"notes": ["The zone's boundary is listed only where a wave doubles the cell. The softest mode there has 41% of its kinetic energy on F, 35% on Rh and 24% on Ag, and moves the atoms mostly along b.", "The displacements are rough, since they rest on long waves that slide layers, chains or molecules past one another.", "It's calculated as a metal, without LO–TO splitting, so if the real crystal has a gap, the top of each band of modes may be too low.", "The forces are those of its calculated ferromagnetic order at 0 K.", "The remaining notes are on the crystal's structure and ground state.", "The magnetic order is undecided, since the lowest states are too close to rank with confidence.", "The ground state leaves out spin–orbit coupling, which is strong on Rh, and can change or remove the moments, and with them the order and any gap."]}, "run_times": {"this_property": ["r²SCAN+rVV10 single point, 290 runs (spin-polarised): from 19 s (15 atoms, 240 k-points) to 7.0 min (30 atoms, 300 k-points) on 16 vCPUs, summing to 8.1 h.", "phonopy, phonon spectrum and thermal properties from given force constants (15 atoms): 4 s on 4 vCPUs (AMD EPYC).", "phonopy, phonon density of states from given force constants (15 atoms): 2 s on 4 vCPUs (AMD EPYC).", "phonopy, phonon dispersion from given force constants (15 atoms): 1 s on 4 vCPUs (AMD EPYC).", "Together these used 130 vCPU-hours."]}}